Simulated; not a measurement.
{"formula": "LaCmS3", "space_group": "Pnma", "property": "magnetic ground state among collinear orders", "method": {"name": "r²SCAN", "program": "dft", "known_error": "On compounds of Ce, Yb and the actinides in our tests, it told rightly whether a magnet has a net moment or is an antiferromagnet in 29 of 41, and gave moments to 30 of 43 that have no magnetic order."}, "notes": ["The moments are spins alone, and a site's is that within a sphere whose radius is about 0.4 of its atom's shortest bond.", "The values with spin–orbit coupling rest on a further run, with no atom moved and the spins started along c. All the others leave it out.", "Nearly all the compounds of Cm from which the hull is built are copies of like elements' compounds, so a missing competing phase is likelier than usual.", "The gap in r²SCAN is typically 20 to 30% too narrow, by our tests."], "caution": "Some of these results are doubtful; see the notes after them.", "values": {"magnetic_order": "antiferromagnetic", "kind_of_order_is_decided_in_this_method": true, "net_moment_μB_per_formula_unit": 0.0, "site_moments_μB": {"Cm": [6.7, -6.7]}, "with_spin_orbit": {"sizes_of_spin_moments_μB": {"Cm": 6.53}}, "without_it_on_the_same_k_points": {"sizes_of_spin_moments_μB": {"Cm": 6.7}}, "list_of_orders": [{"order": "the ground state's order (spins opposed in all of the Cm–Cm pairs at 4.10 Å, half at 4.29 Å and half at 7.46 Å)", "energy_meV_per_magnetic_atom": -7.3}, {"order": "spins opposed in all of the Cm–Cm pairs at 4.10 Å, half at 4.29 Å and all at 7.46 Å", "energy_meV_per_magnetic_atom": -7.2}, {"order": "spins opposed in all of the Cm–Cm pairs at 4.10 Å, half at 4.29 Å and none at 7.46 Å", "energy_meV_per_magnetic_atom": -7.2}, {"order": "spins opposed in none of the Cm–Cm pairs at 4.10 Å, all at 4.29 Å and half at 7.46 Å", "energy_meV_per_magnetic_atom": -7.0}, {"order": "parallel spins", "energy_meV_per_magnetic_atom": 0}]}, "structure": {"cell": {"a": 7.527, "b": 4.098, "c": 15.645}, "sites": [["La", "4c", 0.1437, 0.25, 0.2015], ["Cm", "4c", 0.2674, 0.25, 0.9559], ["S", "4c", 0.0126, 0.25, 0.3945], ["S", "4c", 0.1495, 0.25, 0.7829], ["S", "4c", 0.3728, 0.25, 0.5629]], "relaxed_in": "r²SCAN", "starting_structure": "a guess, made by putting other elements into another crystal's structure, with its cell estimated from like compounds, by learned potentials and a fit to DFT's volumes"}, "ground_state": {"method": "r²SCAN", "program": "dft", "energy_above_hull_meV_per_atom": 0}, "notes_on_the_results": {"notes": ["By their coarse meshes of k-points, the list's energies can be several meV off.", "Spins are opposed in all of the Cm–Cm pairs at 4.10 Å and in half at 4.29 Å.", "This is the lowest state found from ten collinear starts. The list's distances and energies, per Cm, are from rougher runs with fewer k-points, on the structure relaxed from parallel spins. With the full k-points, and relaxed only where that promised a gain, this state lies 7.3 meV per Cm below parallel spins. Relaxing this order promised next to no gain, so its structure is the one to which the parallel start relaxed. The list leaves out further states, from −6.7 up."]}}